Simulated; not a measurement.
{"formula": "HfTa2Ir9", "space_group": "P4/mmm", "property": "plasma frequency and Fermi velocity", "method": {"name": "r²SCAN", "program": "The DFT code and BoltzTraP2 26.3.1", "known_error": "In our tests on 28 metals, its plasma frequencies missed the measured ones by 13% in the median and were mostly too high, most of all in the magnets Fe and FeSn, at 1.7 and 2.6 times the measured."}, "notes": ["BoltzTraP2 interpolated the bands from 1836 irreducible k-points. The sums over the Fermi surface are at 300 K, without spin–orbit coupling. The plasma frequency is Drude's, unscreened. All electrons are taken to have one mean free path λ, which isn't calculated. Correlations that make electrons heavier are left out."], "values": {"plasma_frequency_eV": 5.01, "rms_fermi_velocity_1e5_m_per_s": 5.84, "resistivity_times_mean_free_path_1e-16_ohm_m2": 12.6, "lowest_plasma_frequency_eV": 4.61, "highest_plasma_frequency_eV": 5.2, "resistivity_times_mean_free_path_along_best_axis_1e-16_ohm_m2": 11.8, "resistivity_times_mean_free_path_along_worst_axis_1e-16_ohm_m2": 14.8}, "structure": {"cell": {"a": 3.911, "c": 11.746}, "sites": [["Hf", "1a", 0, 0, 0], ["Ta", "2g", 0, 0, 0.3326], ["Ir", "1c", 0.5, 0.5, 0], ["Ir", "2e", 0, 0.5, 0.5], ["Ir", "2h", 0.5, 0.5, 0.3352], ["Ir", "4i", 0, 0.5, 0.1716]], "relaxed_in": "r²SCAN", "starting_structure": "a guess, made by putting other elements into another crystal's structure, and relaxing or resizing it with learned potentials"}, "ground_state": {"method": "r²SCAN", "program": "dft", "energy_above_hull_meV_per_atom": 0, "magnetic_order": "none"}, "notes_on_the_results": {"notes": ["The plasma frequency is 5.20 eV in the ab plane and 4.61 along c, with a root mean square of 5.01. On their own k-mesh, these sums have 0.42 states per eV and atom at the Fermi level.", "The resistivity times λ is 11.8 × 10⁻¹⁶ Ω m² in the ab plane and 14.8 along c, with a harmonic mean of 12.6."]}, "run_times": {"this_property": ["r²SCAN single point with band energies (12 atoms, 256 k-points, bands at 56 k-points): 18 s on 4 vCPUs (AMD EPYC).", "r²SCAN single point with band energies, 9 runs (12 atoms, 256 k-points): from 12 s (bands at 126 k-points) to 32 s (bands at 918 k-points) on 16 vCPUs (AMD EPYC), summing to 3.5 min.", "BoltzTraP2, band interpolation and Boltzmann transport, 5 runs (12 atoms, 13 bands): from 6 s (56 irreducible k-points) to 37 s (1,836 irreducible k-points) on 4 vCPUs (AMD EPYC), summing to 74 s.", "Together these used 63 vCPU-minutes."]}}